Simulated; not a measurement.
{"material": "Fm-3m ScS(100) on I4/mmm SrO₂(001)", "family": "metals on semiconductors and insulators", "design": {"substrate": "SrO2", "film": "ScS", "fit": 1}, "method": "One abrupt interface between two stoichiometric slabs in vacuum, at 0 K, with the film strained to the substrate. Indices are on the axes of each space group's standard setting. Each crystal was relaxed beforehand in r²SCAN+rVV10 in VASP. The learned potential PET-MAD ranked its faces and endings, and with D3 chose the arrangement, and but for magnetic metals and some other magnets set the film's thinning and inner displacements and each slab's far face, which DFT holds as they are. r²SCAN+rVV10 in our DFT code (PAW, 480 eV, dipole correction) relaxed up to 6 Å on each side of the interface, and the same atoms of each slab alone, for up to three pairs of endings. The values are those of the pair with the highest work of separation less the cost of its two cuts, which is the potential's less what the bare slabs gain in DFT. Band edges are those of the unstrained bulk crystals in HSE06, plus any spin–orbit shift from r²SCAN in VASP, lined up by the atoms' potentials in each slab's middle, and followed to the interface along any field there.", "check_against_measurements": {"summary": "The barriers were compared with published measurements on 249 pairs, whatever face was measured and with a pair's two barriers related by its measured gap, and were 0.45 eV off for electrons and 0.53 for holes (root mean square), with the largest misses on wide gaps. Their differences between two substrates under one metal beat predicting none, though for electrons only narrowly without the gaps of over 5 eV, but those between two metals on one substrate didn't: they were 0.44 eV off against 0.38, though 70% of those measured at 0.2 eV or more had the right sign. The works were compared with those of 62 pairs, mostly from liquid drops on ceramics or glass and then raised by 28% (the median by which the solid metals' calculated surface energies exceed their liquids' measured surface tensions), and were 0.76 J/m² too high on average, most of all on nitrides, SiC and diamond, and their differences were worse than predicting none (1.04 against 0.54 J/m²). The dipole is unchecked. Where two metals' barriers were calculated to differ by 0.65 eV or more, the measured difference was typically a third of that, so a ranking of metals is the calculation's, and may not hold in real contacts. The 25 electron barriers that were calculated at 0.6 eV or less, with 1.5 eV or more for holes, were 0.5 eV too low on average. About a fifth of the library was added after this comparison: most of its magnets, ordered alloys and semimetals, every crystal of over 24 atoms, and those with Pr, Nd or a noble gas. Eleven electron barriers with those metals, seven of them Cr's, were then 0.77 eV off, or 0.43 without Cr on BN, which was 2.2 eV too low. Three more were stopped unfinished.", "properties": {"electron barrier": {"bar": "missed, with an error in a change of substrate of 0.63 eV, against a bar of 0.40 and 1.31 for predicting no change", "least_change_taken_as_resolved": "0.65 eV"}, "hole barrier": {"bar": "missed, with an error in a change of substrate of 0.80 eV, against a bar of 0.40 and 1.71 for predicting no change", "least_change_taken_as_resolved": "0.8 eV"}}, "failed": {"a barrier's change between two metals on one substrate": "an error of 0.44 eV, against a bar of 0.40 and 0.38 for predicting no change", "work of separation": "an error in a change of 1.04 J/m², against a bar of 0.45 and 0.54 for predicting no change"}}, "warnings": ["Nothing tests how far the two crystals would react in time, or whether this interface could be grown. Other faces, endings or oxygen contents can give very different values."], "caution": "Some of these results are doubtful; see the notes after them.", "substrate": {"formula": "SrO2", "space_group": "I4/mmm", "lattice_lengths_A": [3.532, 3.532, 6.64], "face": "(001)", "cells_in_the_ending": 1, "outer_planes_before_relaxing": "O, Sr at 0.7 Å, O at 1.5 Å", "on_the_relaxed_bare_face": "each element's outermost atom lies at a depth of 0.0 Å for O and 0.8 Å for Sr", "hse06_gap_eV": 4.7, "r2scan_rvv10_gap_without_spin_orbit_coupling_eV": 3.46, "spin_orbit_coupling_included": true, "bare_ionisation_energy_eV": 5.97, "bare_electron_affinity_eV": 1.27}, "film": {"formula": "ScS", "space_group": "Fm-3m", "lattice_lengths_A": [5.205, 5.205, 5.205], "face": "(100)", "cells_in_the_ending": 1, "outer_planes_before_relaxing": "ScS, ScS at 2.6 Å", "on_the_relaxed_bare_face": "each element's outermost atom lies at a depth of 0.0 Å for S and 0.4 Å for Sc", "note": "The lattice lengths are the unstrained crystal's, and the bare levels the strained film's.", "bare_work_function_eV": 2.91}, "fit": "1 cell of ScS(100) on 1 of SrO₂(001), with [01-1] along [100], in 12.5 Å² and 28 atoms; the film is strained by −4.0% and −4.0% in the plane and +1.0% along its normal", "values": {"electron_barrier_eV": 1.13, "hole_barrier_eV": 3.58, "work_of_separation_J_per_m2": 5.99, "shortest_distance_across_A": 2.0, "interface_dipole_eV": 0.52}, "standard_errors": {}, "definitions": {"electron_barrier_eV": "The substrate's conduction edge less the Fermi level.", "hole_barrier_eV": "The Fermi level less the substrate's valence edge.", "work_of_separation_J_per_m2": "The energy to part the interface into two relaxed slabs, with the film still strained.", "shortest_distance_across_A": "The shortest distance between an atom of the substrate and one of the film.", "interface_dipole_eV": "How far joining raises the film's levels against the substrate's, from where a common vacuum level puts them."}, "search": ["the learned potential PET-MAD, with D3's dispersion, relaxed 32 placings, and has a work of separation of 6.51 J/m² for this one", "SrO₂ ends, before relaxing and in one cell of its face, in O, Sr at 0.7 Å, O at 1.5 Å", "ScS ends, before relaxing and in one cell of its face, in ScS, ScS at 2.6 Å"], "other_endings": [], "bonding": "shortest distance across 2.00 Å (Sc–O, the film's atom first); contacts within 1.17 times their covalent radii and 0.7 Å of both atoms' shortest: Sc–O 24.1 per nm² at 2.00–2.10 Å", "structure": {"cell_A": [[3.532, 0.0, 0.0], [0.0, 3.532, 0.0], [0.0, 0.0, 46.08]], "symbols": "O Sr O O Sr O O Sr O O Sr O O Sr O O Sr O Sc S Sc S Sc S Sc S Sc S", "substrate_atoms": 18, "positions_from_the_learned_potential_A": [[3.53, 3.52, 6.72], [1.76, 1.76, 7.51], [3.53, 3.53, 8.22], [1.76, 1.77, 10.07], [3.53, 0.0, 10.82], [1.77, 1.77, 11.56], [0.0, 0.0, 13.38], [1.77, 1.77, 14.13], [0.0, 0.0, 14.88], [1.77, 1.77, 16.7], [0.0, 0.0, 17.45], [1.77, 1.77, 18.2], [0.0, 0.0, 20.02], [1.77, 1.77, 20.6], [0.02, 3.53, 21.54], [1.76, 1.76, 24.48], [3.53, 0.04, 24.03], [3.53, 3.06, 26.33], [1.74, 2.41, 38.96], [3.51, 0.64, 39.36], [3.51, 0.64, 36.63], [1.74, 2.41, 36.49], [1.74, 2.41, 33.94], [3.51, 0.65, 33.94], [3.53, 0.64, 30.35], [1.75, 2.41, 31.33], [1.76, 2.17, 26.55], [1.76, 0.57, 28.56]], "relaxed_positions_A": [[3.53, 3.52, 6.72], [1.76, 1.76, 7.51], [3.53, 3.53, 8.22], [1.76, 1.77, 10.07], [3.53, 0.0, 10.82], [1.77, 1.77, 11.56], [0.0, 0.0, 13.38], [1.77, 1.77, 14.13], [0.0, 0.0, 14.88], [1.77, 1.77, 16.7], [0.0, 0.0, 17.45], [1.77, 1.77, 18.2], [0.0, 0.0, 20.02], [1.77, 1.77, 20.7], [0.0, 3.54, 21.67], [1.76, 1.76, 24.6], [3.52, 0.04, 24.13], [3.52, 3.09, 26.43], [1.75, 2.38, 39.06], [3.52, 0.62, 39.46], [3.52, 0.62, 36.73], [1.75, 2.38, 36.59], [1.75, 2.39, 34.04], [3.52, 0.62, 34.04], [3.52, 0.62, 30.46], [1.76, 2.39, 31.44], [1.76, 2.18, 26.66], [1.76, 0.57, 28.67]], "largest_force_eV_per_A": 0.053}, "notes_on_the_results": {"known_limit": "Against measurements of liquid metals on crystals with a gap, this method's works of separation did worse than predicting no change. They are those of ideal, clean faces, and can be many times the measured ones, above all on diamond, SiC and nitrides. Our DFT code often warns that a k-mesh, which is shifted off Γ, lacks the crystal's symmetry. For 107 bulk crystals with that warning, the HSE06 gaps were within 0.1 eV of VASP's. Its effect on the slabs is untested. ", "warnings": ["The joined cell has rearranged, moving an atom of O in SrO₂ by 2.7 Å and an atom of Sc in ScS by 2.1 Å, and another search could end elsewhere.", "The crystals have begun to react or mix, and the values include that. These atoms have lost at least half of their shortest bonds to their own crystal, and are bonded to the other: 2 O of SrO₂ (from O to Sc) and 1 Sc of ScS (from S to O).", "In the joined cell, through much of the slab of ScS, some distances between neighbours have changed by about 0.5 Å beyond any strain, so it may no longer have the structure that is named."]}, "run_times": ["structure search with the learned potential PET-MAD and D3 (28 atoms): 102 s on 16 vCPUs (AMD EPYC).", "r²SCAN+rVV10 potentials and edges of a bulk crystal in our DFT code (3 atoms): 7 s on 16 vCPUs (Intel Xeon).", "HSE06 band edges of a bulk crystal in our DFT code (3 atoms): 8 s on 16 vCPUs (Intel Xeon).", "r²SCAN+rVV10 relaxation of a slab in our DFT code, 3 runs (10 to 28 atoms): 16 to 64 s each on 16 vCPUs (AMD EPYC).", "r²SCAN+rVV10 single point of a slab in our DFT code, 3 runs (10 to 28 atoms): 9 to 41 s each on 16 vCPUs (AMD EPYC)."]}